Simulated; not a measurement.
{"reaction": "Ru(CH3)Cp(CO) + H2 → RuH2(CH3)Cp(CO)", "what": "Oxidative addition in the gas: the metal inserts into the H–H bond of H2.", "abbreviations": {"Cp": "cyclopentadienyl, C5H5"}, "about": "One reaction of two uncharged molecules in the gas. The first is a precursor for atomic layer or chemical vapour deposition, a fragment of one or the product of its earlier exchanges, and the other a co-reactant, etchant, by-product or radical that it may meet. Such reactions run where doses overlap, and are only analogues of those on a surface. The reaction was listed by rule, so the same pair may react faster in another way, and its molecules may never have been made. Each is taken as a monomer, though some, such as BH3 and many of Al's, dimerise. Formulas show which atoms are joined, and no multiple bonds.", "method": {"program": "PySCF 2.15.1, in Gaussian basis sets with density fitting. Elements beyond Kr have scalar-relativistic core potentials, and lighter ones no relativity.", "search": "The learned potential OrbMol-v2 searched each molecule's shapes, conformers and spins. It sought the path from random guesses with the bonds half made, and by drawing the free molecules together, and followed each saddle down on both sides. Isomers of one complex are taken to interconvert freely.", "structures": "The lowest few forms of each molecule and the lowest path's saddles were relaxed in ωB97X-D3(BJ), in def2-TZVP with def2-SVP on C and H. So were that path's intermediates, and the reactants' complex and the deepest one where the potential binds them by over 34 kJ/mol, in one whole spin. That functional also gave the harmonic vibrations (by finite differences), the dipoles, the Mayer bond orders and the Hirshfeld charges, whose free atoms are spherical, spin-restricted Hartree–Fock ones."}, "no_result": "No minimum was found in which RuH2(CH3)Cp(CO) stays as it's written. In ωB97X-D3(BJ) the lowest of its 2 starts relaxed to a form in which a new C–H bond has formed. So no path was sought.", "run_times": ["search over shapes, conformers and spins, with the learned potential OrbMol-v2, 3 runs (2 to 19 atoms): 12 to 135 s each on 4 vCPUs (AMD EPYC, Intel Xeon).", "ωB97X-D3(BJ) relaxations and vibrations, and single points in four functionals, in PySCF, 2 runs (17 to 19 atoms): 703 to 2,009 s each on 8 vCPUs (AMD EPYC).", "ωB97X-D3(BJ) relaxations and vibrations, and single points in four functionals, in PySCF (2 atoms): 8 s on 4 vCPUs (AMD EPYC)."]}